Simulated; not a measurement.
{"formula": "Cs2KLuF6", "space_group": "Fm-3m", "property": "electric field gradients and quadrupole couplings", "method": {"name": "r²SCAN", "program": "dft", "known_error": "In our tests on 74 crystals, 83 quadrupole couplings of various elements lay typically 10% from the measured ones, and within 25% four times in five, though small ones can be far off."}, "notes": ["The gradients are for atoms at rest. Vzz is the tensor's principal value of largest size.", "Spin–orbit coupling is left out, which can move the gradients at and beside Lu. In our tests it moved some heavy elements' by next to nothing, and Bi's in Bi₂Se₃ by over half.", "The remaining notes are on the crystal's structure and ground state.", "r²SCAN puts Lu's filled 4f levels above fluorine's 2p band, so a fluoride's gap can be too narrow in r²SCAN. In our tests two Lu fluorides' gaps lay 1.2 to 1.3 eV under those with Y in place of Lu, against 0.2 to 0.3 in HSE06.", "The gap of a halide in r²SCAN is typically 25 to 35% too narrow, by our tests."], "values": {"sites": {"Cs": {"Vzz_1e21_V_per_m2": 0.0}, "K": {"Vzz_1e21_V_per_m2": 0.0}, "Lu": {"Vzz_1e21_V_per_m2": 0.0}, "F": {"Vzz_1e21_V_per_m2": 0.66, "asymmetry": 0.0, "Vzz_axis": "along ⟨100⟩ (towards a neighbouring Lu)"}}}, "structure": {"cell": {"a": 9.364}, "sites": [["Cs", "8c", 0.25, 0.25, 0.25], ["K", "4a", 0, 0, 0], ["Lu", "4b", 0.5, 0.5, 0.5], ["F", "24e", 0.2728, 0, 0]], "relaxed_in": "r²SCAN", "starting_structure": "a guess, made by putting other elements into another crystal's structure, and relaxing or resizing it with learned potentials"}, "ground_state": {"method": "r²SCAN", "program": "dft", "energy_above_hull_meV_per_atom": 0, "magnetic_order": "none"}, "notes_on_the_results": {"notes": ["Among the atoms of F, Vzz lies along 3 different directions.", "By Löwdin's projections, F's p orbital along the axis of Vzz holds 1.88 electrons, and the two across it 1.88 each on average. These counts move charge from anions to cations, so they compare only between sites with like neighbours, and to about 0.03 electron. In our tests an imbalance of under 0.2 electron followed the gradient poorly."]}, "run_times": {"this_property": ["r²SCAN single point with electric field gradients (10 atoms, 6×6×6 k-mesh): 11 s on 4 vCPUs (Intel Xeon).", "r²SCAN single point (10 atoms, 6×6×6 k-mesh): 13 s on 4 vCPUs (Intel Xeon).", "Together these used 96 vCPU-seconds."]}}